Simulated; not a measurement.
{"series": "On the (111) face of a bixbyite oxide, a metal atom takes 3 Cl and then 1 TMEDA", "what_changes": "the compound", "about": "These values are gathered from the members' own records, and the series may have further members that aren't given here. A pair of members is compared in the methods that have both. The methods disagree on it if two put it in opposite orders, each by more than any stated margin, and it's otherwise too close to tell if one is within that margin. Signs are counted likewise. A percentage is null where the mean size is within the margin. Agreement between methods doesn't show that they're right.", "quantities": [{"quantity": "the energy to take up the last ligand, in eV", "methods_and_checks": ["A model of a step in thermal atomic layer etching. Materials and reagents are varied systematically, so this pair needn't be a known or workable etch. Each value is the energy of its equation's right side less the left, so a large positive one is a very unfavourable step. What isn't in square brackets is a gas. Each gas is the one written molecule, though some would condense or form dimers, as those of Al and Ga do strongly. Plane-wave PAW DFT, with no zero-point terms. Learned potentials proposed the structures, r²SCAN+rVV10 converged them, and any other method is a single point on those. RPBE has no dispersion term, so can put a state that dispersion binds, as it does a large adsorbed molecule, far too high. This sort of step hasn't been checked against measurements on surfaces. With two or more ligands on the atom, one search alone can miss a far lower form. "], "members": [{"member": "In₂O₃", "note": "[In with 3 Cl, 3 H] + TMEDA → [In with 3 Cl and 1 TMEDA, 3 H]. With 3 Cl, 3 of the surface's own O have changed site. That state's energy includes this, on which the methods can differ much. With 3 Cl, a ligand is mainly bonded to a neighbouring In atom. With 3 Cl and 1 TMEDA, the In atom has moved 5.4 Å from its site, and is already partly removed. TMEDA is tetramethylethylenediamine. By a learned potential, the surface with 3 Cl on its In atom and 3 H on its O atoms is metastable by about 1.0 eV. Its own record lists a doubt.", "r²SCAN+rVV10": -1.2, "HSE06-D3(BJ)": -1.24, "rev-vdW-DF2": -1.25, "ωB97M-V": -1.25}, {"member": "Y₂O₃", "note": "[Y with 3 Cl, 3 H] + TMEDA → [Y with 3 Cl and 1 TMEDA, 3 H]. With 3 Cl, 3 of the surface's own O have changed site. That state's energy includes this, on which the methods can differ much. With 3 Cl and 1 TMEDA, 1 Cl lies under the surface, and no way there was calculated. So that state's energy isn't that of binding on top. With 3 Cl and 1 TMEDA, 2 of the surface's own O have changed site. That state's energy includes this, on which the methods can differ much. TMEDA is tetramethylethylenediamine. By a learned potential, the surface with 3 Cl on its Y atom and 3 H on its O atoms is metastable by about 0.7 eV.", "r²SCAN+rVV10": -0.77, "HSE06-D3(BJ)": -0.78, "rev-vdW-DF2": -0.69, "RPBE": 0.46, "ωB97M-V": -1.04}]}, {"quantity": "the energy for the atom to leave with its ligands, in eV", "methods_and_checks": ["A model of a step in thermal atomic layer etching. Materials and reagents are varied systematically, so this pair needn't be a known or workable etch. Each value is the energy of its equation's right side less the left, so a large positive one is a very unfavourable step. What isn't in square brackets is a gas. Each gas is the one written molecule, though some would condense or form dimers, as those of Al and Ga do strongly. Plane-wave PAW DFT, with no zero-point terms. Learned potentials proposed the structures, r²SCAN+rVV10 converged them, and any other method is a single point on those. RPBE has no dispersion term, so can put a state that dispersion binds, as it does a large adsorbed molecule, far too high. This sort of step hasn't been checked against measurements on surfaces. With two or more ligands on the atom, one search alone can miss a far lower form. "], "members": [{"member": "In₂O₃", "note": "[In with 3 Cl and 1 TMEDA, 3 H] → [vacancy, 3 H] + InCl₃(TMEDA). With 3 Cl and 1 TMEDA, the In atom has moved 5.4 Å from its site, and is already partly removed. By a learned potential, the surface with 3 Cl and 1 TMEDA on its In atom and 3 H on its O atoms is metastable by about 0.8 eV. Its own record lists a doubt.", "r²SCAN+rVV10": 3.12, "HSE06-D3(BJ)": 3.12, "rev-vdW-DF2": 2.55, "RPBE": 0.6, "ωB97M-V": 3.19}, {"member": "Y₂O₃", "note": "[Y with 3 Cl and 1 TMEDA, 3 H] → [vacancy, 3 H] + YCl₃(TMEDA). With 3 Cl and 1 TMEDA, 1 Cl lies under the surface, and no way there was calculated. So that state's energy isn't that of binding on top. With 3 Cl and 1 TMEDA, 2 of the surface's own O have changed site. That state's energy includes this, on which the methods can differ much. By a learned potential, the surface with 3 Cl and 1 TMEDA on its Y atom and 3 H on its O atoms is metastable by about 0.6 eV.", "r²SCAN+rVV10": 6.1, "HSE06-D3(BJ)": 6.29, "rev-vdW-DF2": 5.44, "RPBE": 2.89, "ωB97M-V": 6.57}], "agreement": {"margin": 0.03, "all methods but RPBE": {"on_each_member's_sign": {"agree": 2, "disagree": 0}, "on_each_pair's_order": {"agree": 1, "disagree": 0}}, "all methods": {"on_each_member's_sign": {"agree": 2, "disagree": 0}, "on_each_pair's_order": {"agree": 1, "disagree": 0}}, "HSE06-D3(BJ) against r²SCAN+rVV10": {"on_each_member's_sign": {"agree": 2, "disagree": 0}, "on_each_pair's_order": {"agree": 1, "disagree": 0}, "mean_difference": 0.095, "mean_absolute_difference_as_percent_of_the_mean_size": 2.1, "mean_absolute_difference_in_changes_between_members_as_percent_of_their_mean_size": 6.4}, "rev-vdW-DF2 against r²SCAN+rVV10": {"on_each_member's_sign": {"agree": 2, "disagree": 0}, "on_each_pair's_order": {"agree": 1, "disagree": 0}, "mean_difference": -0.615, "mean_absolute_difference_as_percent_of_the_mean_size": 13.3, "mean_absolute_difference_in_changes_between_members_as_percent_of_their_mean_size": 3.0}, "ωB97M-V against r²SCAN+rVV10": {"on_each_member's_sign": {"agree": 2, "disagree": 0}, "on_each_pair's_order": {"agree": 1, "disagree": 0}, "mean_difference": 0.27, "mean_absolute_difference_as_percent_of_the_mean_size": 5.9, "mean_absolute_difference_in_changes_between_members_as_percent_of_their_mean_size": 13.4}, "RPBE against r²SCAN+rVV10": {"on_each_member's_sign": {"agree": 2, "disagree": 0}, "on_each_pair's_order": {"agree": 1, "disagree": 0}, "mean_difference": -2.86, "mean_absolute_difference_as_percent_of_the_mean_size": 62.1, "mean_absolute_difference_in_changes_between_members_as_percent_of_their_mean_size": 23.2}}}, {"quantity": "the energy of the whole removal from this site, in eV", "methods_and_checks": ["A model of a step in thermal atomic layer etching. Materials and reagents are varied systematically, so this pair needn't be a known or workable etch. Each value is the energy of its equation's right side less the left, so a large positive one is a very unfavourable step. What isn't in square brackets is a gas. Each gas is the one written molecule, though some would condense or form dimers, as those of Al and Ga do strongly. Plane-wave PAW DFT, with no zero-point terms. Learned potentials proposed the structures, r²SCAN+rVV10 converged them, and any other method is a single point on those. RPBE has no dispersion term, so can put a state that dispersion binds, as it does a large adsorbed molecule, far too high. This sort of step hasn't been checked against measurements on surfaces. With two or more ligands on the atom, one search alone can miss a far lower form. "], "members": [{"member": "In₂O₃", "note": "[surface] + 3 HCl + TMEDA → [vacancy, 3 H] + InCl₃(TMEDA). Its own record lists a doubt.", "r²SCAN+rVV10": -3.32, "HSE06-D3(BJ)": -3.31, "rev-vdW-DF2": -3.02, "RPBE": -2.48, "ωB97M-V": -3.33}, {"member": "Y₂O₃", "note": "[surface] + 3 HCl + TMEDA → [vacancy, 3 H] + YCl₃(TMEDA).", "r²SCAN+rVV10": -2.7, "HSE06-D3(BJ)": -2.62, "rev-vdW-DF2": -2.4, "RPBE": -2.23, "ωB97M-V": -2.62}], "agreement": {"margin": 0.03, "all methods but RPBE": {"on_each_member's_sign": {"agree": 2, "disagree": 0}, "on_each_pair's_order": {"agree": 1, "disagree": 0}}, "all methods": {"on_each_member's_sign": {"agree": 2, "disagree": 0}, "on_each_pair's_order": {"agree": 1, "disagree": 0}}, "HSE06-D3(BJ) against r²SCAN+rVV10": {"on_each_member's_sign": {"agree": 2, "disagree": 0}, "on_each_pair's_order": {"agree": 1, "disagree": 0}, "mean_difference": 0.045, "mean_absolute_difference_as_percent_of_the_mean_size": 1.5, "mean_absolute_difference_in_changes_between_members_as_percent_of_their_mean_size": 11.3}, "rev-vdW-DF2 against r²SCAN+rVV10": {"on_each_member's_sign": {"agree": 2, "disagree": 0}, "on_each_pair's_order": {"agree": 1, "disagree": 0}, "mean_difference": 0.3, "mean_absolute_difference_as_percent_of_the_mean_size": 10.0, "mean_absolute_difference_in_changes_between_members_as_percent_of_their_mean_size": 0.0}, "ωB97M-V against r²SCAN+rVV10": {"on_each_member's_sign": {"agree": 2, "disagree": 0}, "on_each_pair's_order": {"agree": 1, "disagree": 0}, "mean_difference": 0.035, "mean_absolute_difference_as_percent_of_the_mean_size": 1.5, "mean_absolute_difference_in_changes_between_members_as_percent_of_their_mean_size": 14.5}, "RPBE against r²SCAN+rVV10": {"on_each_member's_sign": {"agree": 2, "disagree": 0}, "on_each_pair's_order": {"agree": 1, "disagree": 0}, "mean_difference": 0.655, "mean_absolute_difference_as_percent_of_the_mean_size": 21.8, "mean_absolute_difference_in_changes_between_members_as_percent_of_their_mean_size": 59.7}}}, {"quantity": "the energy of the whole removal from the bulk crystal, in eV", "methods_and_checks": ["A model of a step in thermal atomic layer etching. Materials and reagents are varied systematically, so this pair needn't be a known or workable etch. Each value is the energy of its equation's right side less the left, so a large positive one is a very unfavourable step. What isn't in square brackets is a gas. Each gas is the one written molecule, though some would condense or form dimers, as those of Al and Ga do strongly. Plane-wave PAW DFT, with no zero-point terms. Learned potentials proposed the structures, r²SCAN+rVV10 converged them, and any other method is a single point on those. RPBE has no dispersion term, so can put a state that dispersion binds, as it does a large adsorbed molecule, far too high. This sort of step hasn't been checked against measurements on surfaces. With two or more ligands on the atom, one search alone can miss a far lower form. "], "members": [{"member": "In₂O₃", "note": "[In's share of the crystal] + 3 HCl + TMEDA → InCl₃(TMEDA) + 1.5 H₂O. Its own record lists a doubt.", "r²SCAN+rVV10": -2.09, "HSE06-D3(BJ)": -2.17, "rev-vdW-DF2": -2.1, "RPBE": -2.17, "ωB97M-V": -2.15}, {"member": "Y₂O₃", "note": "[Y's share of the crystal] + 3 HCl + TMEDA → YCl₃(TMEDA) + 1.5 H₂O.", "r²SCAN+rVV10": -1.29, "HSE06-D3(BJ)": -1.22, "rev-vdW-DF2": -1.16, "RPBE": -1.35, "ωB97M-V": -1.25}], "agreement": {"margin": 0.03, "all methods but RPBE": {"on_each_member's_sign": {"agree": 2, "disagree": 0}, "on_each_pair's_order": {"agree": 1, "disagree": 0}}, "all methods": {"on_each_member's_sign": {"agree": 2, "disagree": 0}, "on_each_pair's_order": {"agree": 1, "disagree": 0}}, "HSE06-D3(BJ) against r²SCAN+rVV10": {"on_each_member's_sign": {"agree": 2, "disagree": 0}, "on_each_pair's_order": {"agree": 1, "disagree": 0}, "mean_difference": -0.005, "mean_absolute_difference_as_percent_of_the_mean_size": 4.4, "mean_absolute_difference_in_changes_between_members_as_percent_of_their_mean_size": 18.8}, "rev-vdW-DF2 against r²SCAN+rVV10": {"on_each_member's_sign": {"agree": 2, "disagree": 0}, "on_each_pair's_order": {"agree": 1, "disagree": 0}, "mean_difference": 0.06, "mean_absolute_difference_as_percent_of_the_mean_size": 4.1, "mean_absolute_difference_in_changes_between_members_as_percent_of_their_mean_size": 17.5}, "ωB97M-V against r²SCAN+rVV10": {"on_each_member's_sign": {"agree": 2, "disagree": 0}, "on_each_pair's_order": {"agree": 1, "disagree": 0}, "mean_difference": -0.01, "mean_absolute_difference_as_percent_of_the_mean_size": 3.0, "mean_absolute_difference_in_changes_between_members_as_percent_of_their_mean_size": 12.5}, "RPBE against r²SCAN+rVV10": {"on_each_member's_sign": {"agree": 2, "disagree": 0}, "on_each_pair's_order": {"agree": 1, "disagree": 0}, "mean_difference": -0.07, "mean_absolute_difference_as_percent_of_the_mean_size": 4.1, "mean_absolute_difference_in_changes_between_members_as_percent_of_their_mean_size": 2.5}}}]}